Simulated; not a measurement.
{"series": "incorporation of an adatom, as the top layers change (dopant: N; crystal: Si; face: (001)-2×1; cover: none)", "what_changes": "the top layers", "about": "These values are gathered from the members' own records, and the series may have further members that aren't given here. A pair of members is compared in the methods that have both. The methods disagree on it if two put it in opposite orders, each by more than any stated margin, and it's otherwise too close to tell if one is within that margin. Signs are counted likewise. A percentage is null where the mean size is within the margin. Agreement between methods doesn't show that they're right.", "quantities": [{"quantity": "the incorporation energy, in eV", "methods_and_checks": ["Plane-wave PAW DFT on slabs in the DFT code, with no zero-point terms. A learned potential proposed the structures, r²SCAN+rVV10 converged them, and any other method is a single point on those. This sort of energy hasn't been checked against measurements. RPBE has no dispersion term, so can put a state that dispersion binds, as it does a large adsorbed molecule, far too high. The methods' agreement is therefore also counted without it."], "members": [{"member": "the crystal's own", "note": "The program warned of one of its states in HSE06-D3(BJ).", "r²SCAN+rVV10": -0.4, "HSE06-D3(BJ)": -0.34, "rev-vdW-DF2": -0.34, "RPBE": -0.38}, {"member": "with its top layer of As", "r²SCAN+rVV10": -1.09, "HSE06-D3(BJ)": -1.05, "rev-vdW-DF2": -1.1, "RPBE": -1.05}, {"member": "with its top layer of Sb", "note": "Its own record lists a doubt.", "r²SCAN+rVV10": -2.23, "HSE06-D3(BJ)": -2.2, "rev-vdW-DF2": -2.2, "RPBE": -2.17}], "agreement": {"margin": 0.03, "all methods but RPBE": {"on_each_member's_sign": {"agree": 3, "disagree": 0}, "on_each_pair's_order": {"agree": 3, "disagree": 0}}, "all methods": {"on_each_member's_sign": {"agree": 3, "disagree": 0}, "on_each_pair's_order": {"agree": 3, "disagree": 0}}, "HSE06-D3(BJ) against r²SCAN+rVV10": {"on_each_member's_sign": {"agree": 3, "disagree": 0}, "on_each_pair's_order": {"agree": 3, "disagree": 0}, "mean_difference": 0.0433, "mean_absolute_difference_as_percent_of_the_mean_size": 3.5, "mean_absolute_difference_in_changes_between_members_as_percent_of_their_mean_size": 1.6}, "rev-vdW-DF2 against r²SCAN+rVV10": {"on_each_member's_sign": {"agree": 3, "disagree": 0}, "on_each_pair's_order": {"agree": 3, "disagree": 0}, "mean_difference": 0.0267, "mean_absolute_difference_as_percent_of_the_mean_size": 2.7, "mean_absolute_difference_in_changes_between_members_as_percent_of_their_mean_size": 3.8}, "RPBE against r²SCAN+rVV10": {"on_each_member's_sign": {"agree": 3, "disagree": 0}, "on_each_pair's_order": {"agree": 3, "disagree": 0}, "mean_difference": 0.04, "mean_absolute_difference_as_percent_of_the_mean_size": 3.2, "mean_absolute_difference_in_changes_between_members_as_percent_of_their_mean_size": 2.2}}}]}